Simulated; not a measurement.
{"reaction": "Rh(CH2CHCHCH2)Cp + CH3OH → Rh(CH2CHCHCH2)(CH3O) + CpH", "what": "Protolysis in the gas: the CH3O of CH3OH takes the place of Cp on Rh, and that leaves with its H.", "abbreviations": {"CpH": "cyclopentadiene, C5H6", "Cp": "cyclopentadienyl, C5H5", "CH2CHCHCH2": "butadiene"}, "about": "One reaction of two uncharged molecules in the gas. The first is a precursor for atomic layer or chemical vapour deposition, a fragment of one or the product of its earlier exchanges, and the other a co-reactant, etchant, by-product or radical that it may meet. Such reactions run where doses overlap, and are only analogues of those on a surface. The reaction was listed by rule, so the same pair may react faster in another way, and its molecules may never have been made. Each is taken as a monomer, though some, such as BH3 and many of Al's, dimerise. Formulas show which atoms are joined, and no multiple bonds.", "method": {"program": "PySCF 2.15.1, in Gaussian basis sets with density fitting. Elements beyond Kr have scalar-relativistic core potentials, and lighter ones no relativity.", "search": "The learned potential OrbMol-v2 searched each molecule's shapes, conformers and spins. It sought the path from random guesses with the bonds half made, and by drawing the free molecules together, and followed each saddle down on both sides. Isomers of one complex are taken to interconvert freely.", "structures": "The lowest few forms of each molecule and the lowest path's saddles were relaxed in ωB97X-D3(BJ), in def2-TZVP with def2-SVP on C and H. So were that path's intermediates, and the reactants' complex and the deepest one where the potential binds them by over 34 kJ/mol, in one whole spin. That functional also gave the harmonic vibrations (by finite differences), the dipoles, the Mayer bond orders and the Hirshfeld charges, whose free atoms are spherical, spin-restricted Hartree–Fock ones.", "energies": "Single points on those structures in def2-TZVPD, with no counterpoise correction. ωB97M-V is the main method, and each molecule has the spin that is lowest in it. Open shells are unrestricted, and so is a singlet saddle, pair's complex or molecule with a partly filled d shell, where ωB97X-D3(BJ) finds that lower. Those states were tested for stability only in that functional, from which the others start. The d⁰ molecules of Cr, Ru and Os were tested too, unless a doubt says otherwise, but are taken as open shells only where all four functionals prefer that by 8 kJ/mol or more, since exact exchange favours it. Other singlet molecules are restricted and untested. r²SCAN has no exact exchange, and usually puts barriers too low. Spin–orbit coupling is left out, but for the levels of free O, OH and halogen atoms, which are from separate first-order PBE0 runs in our DFT code.", "CCSD(T)": "On restricted Hartree–Fock orbitals with a frozen core, in def2-TZVPP, plus MP2's change on going to def2-QZVPP. It isn't extrapolated to a complete basis. Transition metals' outer s and p shells, and the d shells of Ga to Br and In to I, are correlated in these valence bases with no counterpoise correction, which overbinds their saddles and complexes (by up to 26 kJ/mol, or 39%, in a few tests in MP2).", "thermal_terms": "Ideal gases at 1 bar, of rigid rotors with unscaled harmonic vibrations, each in one conformer. The entropy of modes under about 100 cm⁻¹ is damped by Grimme's formula. All the methods share these terms.", "rates": "Transition-state theory from the free reactants over each saddle, with Eckart's tunnelling. That is in series with their meeting, as hard spheres 5 Å across, and with the products' parting, by detailed balance with such a meeting (or for a single product, with its falling apart at kT/h). They're forward rates, in the limit of high pressure, with any complex in a steady state. An error of 10 kJ/mol changes one eightfold at 300 °C. The shared entropies' error can be tenfold too, and isn't in the spread."}, "known_errors": ["Against measurements on small molecules, ωB97M-V missed three of our five marks. Its reaction enthalpies are off by 7 kJ/mol on average (8%) in 27 cases with no transition metal, which passed, and by 20 (24%) in 14 with one, which missed. Its 16 rates of abstraction are off threefold on average, which passed. Its 12 other rates are off twentyfold, and their changes between like cases by 106%, which missed. The worst are its only two of transition metals: Ti(NMe2)4 with NH3 is ten million times too slow, for no known reason, and Fe(CO)4 with H2, which changes spin, 20,000 times too fast. Its 20 activation energies are off by 7 kJ/mol (42%), which missed. In that order CCSD(T), which lacks that Ti case, is off by 6%, 16%, elevenfold, eightfold and 21%. Four more cases have no calculated rate. Nearly all the rates are of silanes and germanes, and none is of Mo, W, Ru, Rh or Ir, nor of an exchange between centres, a silylation, an addition to an oxo or a transfer of O.", "In 47 random cases with a rate, most of them small, a separate search from other random starts gave one over ten times higher in 1 (2%), by 300,000 times, and over ten times lower in 2.", "DFT refines only the potential's lowest saddle for a stage, unless that fails. "], "molecules": {"Rh(CH2CHCHCH2)Cp": {"spin": "singlet", "reacting_bonds": ["Rh–C 2.20 Å, order 0.41; summed over that group's 5 donor atoms, 1.89"], "charges_e": ["Rh +0.34"], "dipole_D": 0.78, "symmetry_number": 1}, "CH3OH": {"spin": "singlet", "reacting_bonds": ["H–O 0.96 Å, order 0.98"], "dipole_D": 1.78, "symmetry_number": 1}, "Rh(CH2CHCHCH2)(CH3O)": {"spin": "singlet", "reacting_bonds": ["Rh–O 1.88 Å, order 0.71"], "charges_e": ["Rh +0.38"], "dipole_D": 2.39, "symmetry_number": 1}, "CpH": {"spin": "singlet", "reacting_bonds": ["H–C 1.11 Å, order 0.92"], "dipole_D": 0.49, "symmetry_number": 2}}, "reaction_enthalpy_at_298_K_kJ_mol": {"ωB97M-V": 183.0, "PW6B95-D3(BJ)": 180.2, "PBE0-D3(BJ)": 176.8, "r²SCAN-D4": 161.3, "CCSD(T)": 187.9, "range": "26.6 kJ/mol, 15% of their mean size", "signs": "agree"}, "of_which_zero_point_kJ_mol": -4.1, "reaction_entropy_at_298_K_J_mol_K": 24.4, "ωB97M-V_reaction_free_energy_at_1_bar_kJ_mol": {"100 °C": 174.3, "200 °C": 172.7, "300 °C": 171.2, "400 °C": 169.9}, "paths": [{"whole_spin": "singlet", "tries": 208, "path": "The lowest found. A lower one may exist.", "stages": [{"saddle_between": "the reactants' complex and the products' complex, by descents on the potential, whose saddle is like this one", "imaginary_mode_cm-1": "1117i", "enthalpy_over_the_free_reactants_at_298_K_kJ_mol": {"ωB97M-V": 134.7, "PW6B95-D3(BJ)": 139.5, "PBE0-D3(BJ)": 123.4, "r²SCAN-D4": 102.9, "range": "36.6 kJ/mol, 29% of their mean size", "signs": "agree"}, "of_which_zero_point_kJ_mol": -10.5, "entropy_at_298_K_J_mol_K": -161.9, "parting": ["Rh–C 2.34 Å, order 0.38; summed over that group's 5 donor atoms, 0.82", "H–O 1.28 Å, order 0.34"], "forming": ["Rh–O 2.02 Å, order 0.39", "H–C 1.32 Å, order 0.56"], "charge_on_the_first_reactants_atoms_e": 0.09, "structure_Å": "Rh 0.00 0.00 0.00; C -0.82 0.99 -1.71; H -1.20 0.40 -2.54; H -0.09 1.75 -1.98; C -1.66 1.14 -0.58; H -2.65 0.68 -0.53; C -1.08 1.66 0.64; H -1.65 1.61 1.57; C 0.30 1.98 0.61; H 0.75 2.52 -0.23; H 0.80 2.16 1.57; C -0.61 -1.86 2.38; H -1.60 -1.85 2.82; C 0.04 -2.96 1.88; H -0.36 -3.98 1.84; C 1.30 -2.55 1.28; H 2.18 -3.20 1.19; C 1.43 -1.13 1.58; H 2.35 -0.54 1.48; C 0.25 -0.71 2.22; H 0.11 0.25 2.73; C -0.26 -2.30 -2.04; H 0.01 -1.81 -3.00; H 0.01 -3.37 -2.12; H -1.35 -2.23 -1.90; O 0.45 -1.72 -0.97; H 0.87 -2.39 0.03"}], "lowest_complexes_found": [{"what": "the products' complex", "enthalpy_over_the_free_reactants_at_298_K_kJ_mol": {"ωB97M-V": 96.0, "PW6B95-D3(BJ)": 100.8, "PBE0-D3(BJ)": 93.5, "r²SCAN-D4": 69.3, "range": "31.5 kJ/mol, 35% of their mean size", "signs": "agree"}, "entropy_at_298_K_J_mol_K": -162.6, "parting": ["Rh–C 2.24 Å, order 0.46; summed over that group's 5 donor atoms, 0.98", "H–O 4.52 Å, order 0.00"], "forming": ["Rh–O 1.95 Å, order 0.64", "H–C 1.10 Å, order 0.93"], "charge_on_the_first_reactants_atoms_e": 0.27}]}], "rates": {"°C": [100, 200, 300, 400], "log10_rate_constant_cm3_per_molecule_and_s": {"ωB97M-V": [-34.2, -29.7, -27.0, -25.1], "PW6B95-D3(BJ)": [-34.5, -30.2, -27.4, -25.4], "PBE0-D3(BJ)": [-33.1, -28.5, -26.0, -24.2], "r²SCAN-D4": [-30.9, -26.4, -24.1, -22.6], "range": [3.6, 3.8, 3.3, 2.8]}, "ωB97M-V_log10_chance_per_collision": [-24.8, -20.4, -17.7, -15.8], "ωB97M-V_limited_at_300_°C_by": "a saddle", "ωB97M-V_tunnelling_factor_at_the_highest_saddle": [1.0, 1.0, 1.0, 1.0]}, "run_times": ["search over shapes, conformers and spins, with the learned potential OrbMol-v2, 4 runs (6 to 21 atoms): 12 to 123 s each on 4 vCPUs (AMD EPYC).", "ωB97X-D3(BJ) relaxations and vibrations, and single points in four functionals, in PySCF (21 atoms): 1,569 s on 8 vCPUs (AMD EPYC).", "ωB97X-D3(BJ) relaxations and vibrations, and single points in four functionals, in PySCF, 2 runs (6 to 11 atoms): 31 to 154 s each on 4 vCPUs (AMD EPYC).", "ωB97X-D3(BJ) relaxations and vibrations, and single points in four functionals, in PySCF (16 atoms): 1,649 s on 16 vCPUs (AMD EPYC).", "search for a reaction's path, with the learned potential OrbMol-v2, 2 runs (27 atoms): 1,719 to 2,412 s each on 16 vCPUs (AMD EPYC).", "ωB97X-D3(BJ) saddle search and vibrations, and single points in four functionals, in PySCF (27 atoms): 4,232 s on 8 vCPUs (Intel Xeon).", "ωB97X-D3(BJ) relaxation of a complex, its vibrations, and single points in four functionals, in PySCF (27 atoms): 3,671 s on 8 vCPUs (AMD EPYC).", "CCSD(T) in a triple-zeta basis, and MP2 in that and a quadruple-zeta one, in PySCF (21 atoms): 12,589 s on 32 vCPUs (AMD EPYC).", "CCSD(T) in a triple-zeta basis, and MP2 in that and a quadruple-zeta one, in PySCF (6 atoms): 21 s on 4 vCPUs (AMD EPYC).", "CCSD(T) in a triple-zeta basis, and MP2 in that and a quadruple-zeta one, in PySCF (16 atoms): 2,810 s on 16 vCPUs (AMD EPYC).", "CCSD(T) in a triple-zeta basis, and MP2 in that and a quadruple-zeta one, in PySCF (11 atoms): 295 s on 8 vCPUs (AMD EPYC)."]}